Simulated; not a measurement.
{"formula": "NaSc5Te8", "space_group": "C2/m", "property": "Bader charges", "method": {"name": "r²SCAN+rVV10, with Bader's analysis of the density", "program": "our DFT code", "known_error": "In our tests on over 100 crystals, our DFT code's and VASP's mean charges of an element differed by 0.01 e in the median, and by about 0.3 e at most, in perchlorates, where our DFT code's match a calculation with all the electrons."}, "notes": ["Sites are numbered by element in the order of the structure's list, and are given only where an element's atoms differ by 0.05 e or more.", "A Bader charge is not an oxidation state: in a salt it's usually smaller, and in an alloy it also counts how the atoms share the space.", "Our own script averages the atoms' charges, and gives any maximum of the density on a bond between two like atoms of a non-metal or metalloid to those atoms.", "The values leave out spin–orbit coupling.", "The remaining notes are on the crystal's structure and ground state.", "Without spin–orbit coupling, a narrow gap in r²SCAN+rVV10 of a compound of Sb, Te, Hg or Tl can be too wide as well as too narrow.", "With spin–orbit coupling a gap in r²SCAN+rVV10 is usually too narrow, so it needn't be nearer the real one than the gap without."], "structure": {"cell": {"a": 21.542, "b": 4.133, "c": 10.078, "beta": 105.69}, "sites": [["Na", "2a", 0, 0, 0], ["Sc", "2d", 0, 0.5, 0.5], ["Sc", "4i", 0.1526, 0, 0.4635], ["Sc", "4i", 0.2063, 0, 0.8441], ["Te", "4i", 0.0771, 0, 0.6611], ["Te", "4i", 0.2641, 0, 0.3477], ["Te", "4i", 0.3365, 0, 0.0037], ["Te", "4i", 0.423, 0, 0.7043]], "relaxed_in": "r²SCAN+rVV10", "starting_structure": "a guess, made by putting other elements into another crystal's structure, and relaxing or resizing it with learned potentials"}, "values": {"mean_charges_e": {"Na": 0.91, "Sc": 1.68, "Te": -1.17}, "charges_of_unlike_sites_e": {"Te1": -1.15, "Te2": -1.21, "Te3": -1.12, "Te4": -1.19}, "mean_basin_volumes_Å3": {"Na": 14.0, "Sc": 11.8, "Te": 44.9}}, "ground_state": {"method": "r²SCAN+rVV10", "program": "our DFT code", "energy_above_hull_meV_per_atom": 47, "magnetic_order": "none"}, "run_times": {"this_property": ["Our DFT code, r²SCAN+rVV10 single point with Bader charges (14 atoms, 96 k-points): 26 s on 16 vCPUs (Intel Xeon)."]}}